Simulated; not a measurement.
{"film": "amorphous Ga–Zn oxide (Ga:Zn = 5:1)", "defect": "an added N₂ molecule", "series": "N₂ molecules in amorphous Ga–Zn oxide (Ga:Zn = 5:1), from site to site", "method": "Plane-wave PAW DFT in our DFT code, at the one k-point (¼, ¼, ¼) and at the film's own fixed lattice. r²SCAN found the structures, with the middle of a smooth cutoff at 330 eV in the searches and then at 540 eV. HSE06, DD-PBE0 and HISS are single points at those structures, at 510 eV. DD-PBE0 has 1/ε∞ = 0.309 of exact exchange, by the film's calculated ε∞, and HISS is a double range-separated hybrid. An even number of electrons was relaxed without spin, and then tested for a lower magnetic state in r²SCAN, but not in the hybrids. \"HSE06, relaxed\" is no single point, but has each structure converged again in HSE06. At each charge DFT relaxed starting structures about the site. Where a first round of those gave a form of the wanted sort, with an even number of electrons, a learned potential proposed more. The lowest form of that sort was taken, which needn't be the lowest in the cell. Where hops were searched, it then settled, step by step, into any lower minimum that it reaches with its charge kept, either over less than 0.2 eV or, if that minimum is no hop away, by a way no higher than its lowest hop. The film wasn't annealed about it. Only whole, neutral N₂ was searched. The first starts lay within about 3.5 Å of the chosen O, and were followed wherever they relaxed to. No dispersion correction was added, which would lower a molecule's energy in the film. Its turning and rattling are treated as harmonic vibrations, which is crude in a wide void. A formation energy counts from the free molecule at rest. The edges are from a 2×2×2 mesh through Γ. Electrons that spread over more than a quarter of the atoms are the band's, and give no value. Atoms' charges and spins, lengths and harmonic wavenumbers are r²SCAN's, the last with all but the defect's own atoms held. A free energy adds the ideal gases, those atoms' modes and an O₂'s spin states, less the chosen O's three modes for each O of the film that those atoms include or replace, and no other change in the film's vibrations or edges. To see whether the glass itself had relaxed, each of r²SCAN's forms was undone and relaxed, which can miss a gain. A form one hop away wasn't, and may include one. It's the end of a hop that was recorded, and others may end lower. In, Ga and Zn count as bonded to O, F or N within 2.65, 2.35 and 2.5 Å, and to Cl within 0.35 more. Two anions are bonded within 2.1 Å, or 2.3 with Cl. A metal's count of O leaves out an added O₂. Its bond to O is broken or made if it passes that length by 0.15 Å on both sides. Coordinates are in Å from the middle of the defect's anions, or from the O that has most of a lone hole, as are a form's distances to the chosen site and to other forms. The film's change leaves out any atom that is added or taken out, with its bonds.", "film's_making": "The film is modelled by 8 cubic, periodic and stoichiometric cells of 174 atoms, with no surface and no hydrogen of their own. A learned potential cooled each from a melt, at 10 K/ps from 1,900 to 700 K, at no pressure. r²SCAN relaxed the cells to zero pressure, though a cube keeps a shear stress of about 1 GPa, and aged them: it put a vacancy (neutral, and +2) or a proton at each O, or a hydride beside each metal atom, relaxed, undid that and relaxed again, and kept any form that was over 0.04 eV lower with no O–O or metal–metal bond. A wider search can still find lower ones. A sputtered or ALD film isn't made so, and its structure may differ.", "known_errors": "At 30 sites of ten such defects in three compositions, r²SCAN's search was repeated with up to twice the starts and other random shakes. Of their 55 forms, 51 kept their energy within 0.05 eV. The other four differed by 0.3 to 0.5 eV (20 to 35% of r²SCAN's mean gap), two each way, so a search can miss a lower form. In cells four times as large, relaxed again in r²SCAN at the lower cutoff and with no new search, 55 formation energies moved by 0.13 eV, and 39 levels by 0.12 (root mean squares; both about 9% of that gap). Those of charged added O, of two holes and of two trapped electrons moved by up to 0.5. At the same structures, 16 r²SCAN levels differed in VASP by 0.04 eV, and 47 formation energies by 0.08 (root mean squares; 3 and 6% of that gap).", "lab_check": "No energy or level of this defect in an amorphous film was compared with a measurement, so those and their trends with composition are unchecked.", "cell": {"atoms": "Ga60 Zn12 O102", "side_Å": 12.8, "film's_density_g/cm³": 5.2}, "site": "cell 8, site 109, an O that was chosen beside its cell's widest void", "cell's_gap_eV": {"r²SCAN": 2.38, "HSE06": 3.63, "DD-PBE0": 4.95, "HISS": 4.63, "HSE06, relaxed": 3.66}, "charges": [{"charge": "0", "starting_structures": "27", "it_is": "an N₂ molecule", "bonds": ["N–N at 1.094 Å"], "its_anions": [{"atom": "N", "its_metals_(and_how_many_O_each_has)": "none", "Bader_charge_e": -0.09}, {"atom": "N", "its_metals_(and_how_many_O_each_has)": "none", "Bader_charge_e": 0.0}], "from_the_chosen_site_Å": 2.6, "film's_change": {"furthest_move": "O by 0.94 Å", "move_over_0.5_Å": "4 O and 1 Ga", "bonds_broken": "2 Ga–O and 1 Zn–O", "bonds_made": "1 Ga–O and 1 Zn–O"}, "its_own_atoms'_wavenumbers_cm⁻¹": [2387, 276, 244, 207, 171, 131], "formation_energy_eV": {"r²SCAN": 0.91, "HSE06": 1.27, "DD-PBE0": 1.21, "HISS": 1.08, "HSE06, relaxed": 1.27}, "to_add_for_a_free_energy_eV": {"against": "1 bar of N₂"}}], "note_on_the_runs": "A run of rough relaxations has up to four, with the time of all and the steps of the longest.", "run_times": ["rough r²SCAN relaxations of a search, in our DFT code, 9 runs (174 to 176 atoms): 65 to 1,434 s each on 4 vCPUs (AMD EPYC, Intel Xeon).", "relaxations with a learned potential, and not DFT (176 atoms): 8 s on one shared H100.", "r²SCAN relaxation and single point, in our DFT code, 3 runs (174 to 176 atoms): 141 to 364 s each on 8 vCPUs (AMD EPYC, Intel Xeon).", "single points in HSE06, DD-PBE0, HISS, with the search for lower states, in our DFT code, 2 runs (174 to 176 atoms): 38 to 46 s each on one H100.", "HSE06 relaxation and single point, in our DFT code, 2 runs (174 to 176 atoms): 23 to 32 s each on one H100.", "r²SCAN force constants by finite differences, in our DFT code, 2 runs (174 to 176 atoms): 252 to 539 s each on 8 vCPUs (AMD EPYC, Intel Xeon).", "the molecule N₂ in each method, with its modes, in our DFT code (2 atoms): 217 s on 8 vCPUs (AMD EPYC).", "single points in r²SCAN, HSE06, DD-PBE0, HISS, with the search for lower states, in our DFT code (174 atoms): 127 s on one H100.", "single points in HSE06, with the search for lower states, in our DFT code (174 atoms): 49 s on one H100."]}